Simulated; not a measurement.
{"series": "Ag clusters on graphene", "what_changes": "the number of atoms", "about": "These values are gathered from the members' own records, and the series may have further members that aren't given here. A pair of members is compared in the methods that have both. The methods disagree on it if two put it in opposite orders, each by more than any stated margin, and it's otherwise too close to tell if one is within that margin. Signs are counted likewise. A percentage is null where the mean size is within the margin. Agreement between methods doesn't show that they're right.", "quantities": [{"quantity": "heaped less flat, for the whole cluster (positive if flat is lower), in eV", "methods_and_checks": ["Slab DFT in our DFT code, on the lowest flat and heaped clusters that a search with learned potentials and DFT found. Each semilocal method relaxed those, and any hybrid's or VASP's values are single points. A positive binding is a gain. One that breaks or much stretches a bond of the slab counts as reacted, and is used only where no other was found, or where most clusters react. A cluster is heaped if an atom sits on top of others, or stands over 1.2 Å above one and clearly further from the slab, so an upright one counts. Any other is called flat, and can be tilted, puckered or even three-dimensional. Either may be a saddle. This method missed our own marks against measurements. In r²SCAN+rVV10, dimers' binding on metals had a median error of 47% (0.09 eV; always guessing the measured median gives 34%), too strong in 6 of 14, with the right sign in 10 of 11 changes over 0.1 eV. Lone atoms' binding, nearly all on metals, had a median error of 26% (0.53 eV; always guessing the measured median gives 15%), too strong in 21 of 26, with the right sign in 48 of 62 changes over 0.1 eV. Whether the flat cluster of six is the lower gave the observed wetting in 50 of 59 pairs, and wrongly said 'wets' in 9 and 'does not wet' in 0, while guessing that metals alone are wetted gets 50. No nitride, silica or passivated face was among these. The search can miss a form's lowest cluster, and the slab, its mesh or a sheet's cell can be too small. A search of twice the effort from another seed, on 25 random pairs whose surface mostly stays intact, ended over 0.1 eV lower for 8 of 129 structures and as much higher for 1 (by at most 1.2 eV, or 11% of that one's binding against free atoms). It found 6 forms that the first hadn't, and missed 3. With a denser mesh (and a metal one layer thicker) or a wider sheet, the binding per atom of 12 clusters of four against free atoms moved by at most 0.09 eV (2%). Heaped less flat moved by at most 0.11 eV (10% of its mean size), but for one case whose new search missed the lowest heap, by 2.0 eV."], "members": [{"member": "2 atoms", "r²SCAN+rVV10": -0.13, "PBEsol": -0.24, "rev-vdW-DF2": -0.09}, {"member": "3 atoms", "r²SCAN+rVV10": -0.22}, {"member": "4 atoms", "r²SCAN+rVV10": -0.09, "rev-vdW-DF2": -0.11}, {"member": "5 atoms", "note": "Its own record lists doubts.", "r²SCAN+rVV10": 0.06, "PBEsol": -0.14, "rev-vdW-DF2": 0.18}, {"member": "6 atoms", "note": "Its own record lists doubts.", "r²SCAN+rVV10": 0.12, "PBEsol": 0.14, "rev-vdW-DF2": 0.2}], "agreement": {"margin": 0.05, "all methods": {"on_each_member's_sign": {"agree": 3, "disagree": 1}, "on_each_pair's_order": {"agree": 4, "disagree": 0, "too_close_to_tell": 2}}, "rev-vdW-DF2 against r²SCAN+rVV10": {"on_each_member's_sign": {"agree": 4, "disagree": 0}, "on_each_pair's_order": {"agree": 4, "disagree": 0, "too_close_to_tell": 2}, "mean_difference": 0.055, "mean_absolute_difference_as_percent_of_the_mean_size": 65.0, "mean_absolute_difference_in_changes_between_members_as_percent_of_their_mean_size": 51.1}, "PBEsol against r²SCAN+rVV10": {"on_each_member's_sign": {"agree": 2, "disagree": 1}, "on_each_pair's_order": {"agree": 3, "disagree": 0}, "mean_difference": -0.0967, "mean_absolute_difference_as_percent_of_the_mean_size": 106.5, "mean_absolute_difference_in_changes_between_members_as_percent_of_their_mean_size": 88.0}}}, {"quantity": "binding of the last atom, against a lone adatom, in eV", "methods_and_checks": ["Slab DFT in our DFT code, on the lowest flat and heaped clusters that a search with learned potentials and DFT found. Each semilocal method relaxed those, and any hybrid's or VASP's values are single points. A positive binding is a gain. One that breaks or much stretches a bond of the slab counts as reacted, and is used only where no other was found, or where most clusters react. A cluster is heaped if an atom sits on top of others, or stands over 1.2 Å above one and clearly further from the slab, so an upright one counts. Any other is called flat, and can be tilted, puckered or even three-dimensional. Either may be a saddle. This method missed our own marks against measurements. In r²SCAN+rVV10, dimers' binding on metals had a median error of 47% (0.09 eV; always guessing the measured median gives 34%), too strong in 6 of 14, with the right sign in 10 of 11 changes over 0.1 eV. Lone atoms' binding, nearly all on metals, had a median error of 26% (0.53 eV; always guessing the measured median gives 15%), too strong in 21 of 26, with the right sign in 48 of 62 changes over 0.1 eV. Whether the flat cluster of six is the lower gave the observed wetting in 50 of 59 pairs, and wrongly said 'wets' in 9 and 'does not wet' in 0, while guessing that metals alone are wetted gets 50. No nitride, silica or passivated face was among these. The search can miss a form's lowest cluster, and the slab, its mesh or a sheet's cell can be too small. A search of twice the effort from another seed, on 25 random pairs whose surface mostly stays intact, ended over 0.1 eV lower for 8 of 129 structures and as much higher for 1 (by at most 1.2 eV, or 11% of that one's binding against free atoms). It found 6 forms that the first hadn't, and missed 3. With a denser mesh (and a metal one layer thicker) or a wider sheet, the binding per atom of 12 clusters of four against free atoms moved by at most 0.09 eV (2%). Heaped less flat moved by at most 0.11 eV (10% of its mean size), but for one case whose new search missed the lowest heap, by 2.0 eV."], "members": [{"member": "2 atoms", "r²SCAN+rVV10": 1.78, "PBEsol": 2.11, "rev-vdW-DF2": 1.8}, {"member": "3 atoms", "r²SCAN+rVV10": 1.26, "PBEsol": 1.34, "rev-vdW-DF2": 0.98}, {"member": "4 atoms", "r²SCAN+rVV10": 1.75, "PBEsol": 1.96, "rev-vdW-DF2": 1.83}, {"member": "5 atoms", "note": "Its own record lists doubts.", "r²SCAN+rVV10": 1.74, "PBEsol": 1.75, "rev-vdW-DF2": 1.56}, {"member": "6 atoms", "note": "Its own record lists doubts.", "r²SCAN+rVV10": 2.36, "PBEsol": 2.37, "rev-vdW-DF2": 2.26}], "agreement": {"margin": 0.05, "all methods": {"on_each_member's_sign": {"agree": 5, "disagree": 0}, "on_each_pair's_order": {"agree": 7, "disagree": 0, "too_close_to_tell": 3}}, "PBEsol against r²SCAN+rVV10": {"on_each_member's_sign": {"agree": 5, "disagree": 0}, "on_each_pair's_order": {"agree": 7, "disagree": 0, "too_close_to_tell": 3}, "mean_difference": 0.128, "mean_absolute_difference_as_percent_of_the_mean_size": 7.2, "mean_absolute_difference_in_changes_between_members_as_percent_of_their_mean_size": 37.5}, "rev-vdW-DF2 against r²SCAN+rVV10": {"on_each_member's_sign": {"agree": 5, "disagree": 0}, "on_each_pair's_order": {"agree": 7, "disagree": 0, "too_close_to_tell": 3}, "mean_difference": -0.092, "mean_absolute_difference_as_percent_of_the_mean_size": 7.4, "mean_absolute_difference_in_changes_between_members_as_percent_of_their_mean_size": 41.1}}}, {"quantity": "energy per atom over the bulk metal, in eV", "methods_and_checks": ["Slab DFT in our DFT code, on the lowest flat and heaped clusters that a search with learned potentials and DFT found. Each semilocal method relaxed those, and any hybrid's or VASP's values are single points. A positive binding is a gain. One that breaks or much stretches a bond of the slab counts as reacted, and is used only where no other was found, or where most clusters react. A cluster is heaped if an atom sits on top of others, or stands over 1.2 Å above one and clearly further from the slab, so an upright one counts. Any other is called flat, and can be tilted, puckered or even three-dimensional. Either may be a saddle. This method missed our own marks against measurements. In r²SCAN+rVV10, dimers' binding on metals had a median error of 47% (0.09 eV; always guessing the measured median gives 34%), too strong in 6 of 14, with the right sign in 10 of 11 changes over 0.1 eV. Lone atoms' binding, nearly all on metals, had a median error of 26% (0.53 eV; always guessing the measured median gives 15%), too strong in 21 of 26, with the right sign in 48 of 62 changes over 0.1 eV. Whether the flat cluster of six is the lower gave the observed wetting in 50 of 59 pairs, and wrongly said 'wets' in 9 and 'does not wet' in 0, while guessing that metals alone are wetted gets 50. No nitride, silica or passivated face was among these. The search can miss a form's lowest cluster, and the slab, its mesh or a sheet's cell can be too small. A search of twice the effort from another seed, on 25 random pairs whose surface mostly stays intact, ended over 0.1 eV lower for 8 of 129 structures and as much higher for 1 (by at most 1.2 eV, or 11% of that one's binding against free atoms). It found 6 forms that the first hadn't, and missed 3. With a denser mesh (and a metal one layer thicker) or a wider sheet, the binding per atom of 12 clusters of four against free atoms moved by at most 0.09 eV (2%). Heaped less flat moved by at most 0.11 eV (10% of its mean size), but for one case whose new search missed the lowest heap, by 2.0 eV."], "members": [{"member": "2 atoms", "r²SCAN+rVV10": 2.01, "PBEsol": 1.93, "rev-vdW-DF2": 1.68}, {"member": "3 atoms", "r²SCAN+rVV10": 1.88, "PBEsol": 1.84, "rev-vdW-DF2": 1.66}, {"member": "4 atoms", "r²SCAN+rVV10": 1.7, "PBEsol": 1.63, "rev-vdW-DF2": 1.43}, {"member": "5 atoms", "note": "Its own record lists doubts.", "r²SCAN+rVV10": 1.59, "PBEsol": 1.55, "rev-vdW-DF2": 1.35}, {"member": "6 atoms", "note": "Its own record lists doubts.", "r²SCAN+rVV10": 1.42, "PBEsol": 1.4, "rev-vdW-DF2": 1.18}], "agreement": {"margin": 0.04, "all methods": {"on_each_member's_sign": {"agree": 5, "disagree": 0}, "on_each_pair's_order": {"agree": 9, "disagree": 0, "too_close_to_tell": 1}}, "PBEsol against r²SCAN+rVV10": {"on_each_member's_sign": {"agree": 5, "disagree": 0}, "on_each_pair's_order": {"agree": 10, "disagree": 0}, "mean_difference": -0.05, "mean_absolute_difference_as_percent_of_the_mean_size": 2.9, "mean_absolute_difference_in_changes_between_members_as_percent_of_their_mean_size": 10.2}, "rev-vdW-DF2 against r²SCAN+rVV10": {"on_each_member's_sign": {"agree": 5, "disagree": 0}, "on_each_pair's_order": {"agree": 9, "disagree": 0, "too_close_to_tell": 1}, "mean_difference": -0.26, "mean_absolute_difference_as_percent_of_the_mean_size": 15.1, "mean_absolute_difference_in_changes_between_members_as_percent_of_their_mean_size": 17.0}}}]}